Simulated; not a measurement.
{"formula": "Ba3Rh2RuO9", "space_group": "R3m", "property": "magnetic ordering temperature, exchange couplings and magnons", "method": {"name": "r²SCAN fit to collinear orders' energies, with a classical Monte Carlo", "program": "The DFT code and UppASD 6.0.2", "known_error": "On insulators in our tests, it came within a quarter of the measured ordering temperature for 8 of 17, and was mostly too high."}, "notes": ["These values belong to the calculated collinear order, which may well not be the real one, and another order would have others.", "The couplings are from the energies of collinear orders, with the relaxed crystal held. 6 runs were made, in cells of up to 30 atoms. The k-meshes have 100 to 108 points.", "The Curie–Weiss temperature is much rougher than an ordering temperature, and can have the wrong sign where couplings compete.", "A coupling's neighbours are the number of such pairs that an atom of its first site has, on average.", "With the same couplings, quantum spins S would have mean-field and Curie–Weiss temperatures (S + 1)/S times as large as these classical ones.", "The remaining notes are on the crystal's structure and ground state.", "r²SCAN can choose the wrong magnetic order, or give one to a crystal that really has none."], "caution": "The crystal's structure or ground state is in some doubt; see the notes after the results.", "values": {"curie_temperature_K": 15, "mean_field_temperature_K": 20, "curie_weiss_temperature_K": 20, "model_keeps_the_order": true, "magnon_bandwidth_meV": 9.2, "spin_wave_stiffness_meV_Å2": 34, "exchange_stiffness_pJ_per_m": 0.13, "mean_spins_with_what_they_induce_μB": {"Ru": 2.0}, "chief_couplings": [{"pair": "Ru–Ru", "distance_Å": 5.76, "neighbours": 6, "J_meV": 0.12}, {"pair": "Ru–Ru", "distance_Å": 7.96, "neighbours": 6, "J_meV": 0.76}]}, "structure": {"cell": {"a": 5.762, "c": 21.682}, "sites": [["Ba", "3a", 0, 0, 0], ["Ba", "3a", 0, 0, 0.2146], ["Ba", "3a", 0, 0, 0.4362], ["Rh", "3a", 0, 0, 0.7189], ["Rh", "3a", 0, 0, 0.835], ["Ru", "3a", 0, 0, 0.6018], ["O", "9b", 0.1567, 0.8433, 0.7776], ["O", "9b", 0.1636, 0.8364, 0.5535], ["O", "9b", 0.1779, 0.8221, 0.3258]], "relaxed_in": "r²SCAN", "starting_structure": "a guess, made by putting other elements into another crystal's structure, and relaxing or resizing it with learned potentials"}, "ground_state": {"method": "r²SCAN", "program": "dft", "energy_above_hull_meV_per_atom": 0, "magnetic_order": "ferromagnetic", "kind_of_order_is_decided_in_this_method": false}, "notes_on_the_results": {"notes": ["They are fitted to E = −Σ J e·e over pairs of unit vectors, so a positive J favours parallel spins. There are 2 couplings, out to 8.0 Å, which take in those of longer bonds. The fit misses the energies by 0.13 meV per spin, where those energies span 4.7 meV per spin. So large a misfit could hide weak couplings that matter, so the results are rough. In this method it is a metal, whose couplings can reach much further than these cells show, so the fit is rougher than an insulator's.", "All of one atom's couplings add up to: Ru +5.29 meV.", "In the model this order is stable against every small turn, so no spiral, canting or other order lies lower.", "The magnons are from linear spin-wave theory without anisotropy. Their stiffness is the geometric mean of three principal values that run from 19 to 120 meV Å². The higher magnons would be broadened by the electrons' spin flips.", "The remaining notes are on the crystal's structure and ground state.", "The magnetic order is undecided, since the lowest states are too close to rank with confidence.", "The Ru ions lie on a symmetry axis and, by a rough count from the net moment, may have their d level partly filled, and no run started from a Jahn–Teller distortion that alternates from ion to ion. So r²SCAN could have missed a gap that needs such a distortion, or an order of the orbitals or charges.", "Without a U, the gap in r²SCAN of a compound with moments on an open d shell can be several times too narrow.", "The ground state leaves out spin–orbit coupling, which is strong on Ru, and can change or remove the moments, and with them the order and any gap."]}, "run_times": {"this_property": ["r²SCAN single point, 6 runs (30 atoms, spin-polarised): from 22 s (100 k-points) to 66 s (108 k-points) on 16 vCPUs (AMD EPYC), summing to 4.7 min.", "UppASD, classical Heisenberg Monte Carlo temperature scan with the model's ground state and spin waves (1 spin and 6 couplings per cell, supercells of some thousands of spins): 33 s on 16 vCPUs (AMD EPYC).", "Together these used 83 vCPU-minutes."]}}